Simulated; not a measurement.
{"series": "Thermal ALD from Ir(CH2CHCHCH2)Cp and N2H4", "what_changes": "the film or its face", "about": "These values are gathered from the members' own records, and the series may have further members that aren't given here. A pair of members is compared in the methods that have both. The methods disagree on it if two put it in opposite orders, each by more than any stated margin, and it's otherwise too close to tell if one is within that margin. Signs are counted likewise. A percentage is null where the mean size is within the margin. Agreement between methods doesn't show that they're right.", "quantities": [{"quantity": "the lowest temperature at which the film grows, limited or not, in K", "methods_and_checks": ["Our own mean-field simulations of thermal ALD on one face of the film, every 25 °C from 50 to 650 °C, with rate constants from plane-wave DFT: rev-vdW-DF2's structures and vibrations, and each functional's single points. Doses are 10 Pa of the precursor for 2 s and 100 Pa of each co-reactant for 10 s. optB88-vdW is close kin to rev-vdW-DF2, and RPBE has no dispersion, which can give a molecule a false barrier to landing. The model has only the film's own surface and buries free carbon only where a quantity says so, so it can miss the decomposition that ends a real window. It assumes that by-products never return, so that an uphill cycle can run, that a dose of Si or B limits itself, and that just one layer of a compound film can react in a cycle, and mixes freely. It also assumes that H and a co-reactant's own species don't crowd the precursor's, though in DFT's layers they do. Many windows rest on that, so a note gives rev-vdW-DF2's value with shared crowding where it differs. Each cycle has its own list of steps, whose choice can change a carbon-bearing precursor's growth hundreds of times, and decide whether there is any. A full layer can jam, since a step's products need their whole size in it, which can give a false lack of growth. Growth can be very sensitive to those sizes: making one residue 7% smaller cut one cycle's a hundredfold, and giving fragments that differ only in H their own sizes, in place of one, moved some onsets by over 200 K, in several functionals alike. Growth counts as the film's where it's near its composition, the precursor doesn't go on depositing with its residues, and no one foreign solid stays favoured, with over one atom a nm² of its foreign elements on the face, through all the doses (in unlimited growth, the precursor's) of the last cycle, or of most of the last ones where they swing. One usually is after some dose, so a real film may be impure. Growth doesn't count as self-limited where a longer dose of the precursor, or of a co-reactant with Al or Zn, was found to raise the deposit steeply, to several layers. All four functionals put every checked deposition from a halide, a carbonyl or RuO4 too far uphill, by about half of its enthalpy's mean size, so a lack of growth, or etching, may be false even where they agree. This model missed our pass mark against published processes (70% of each outcome right, and temperatures within 50 K, better than guessing their median and 75% in order). So did an earlier version, whose cases guided its changes. It ran at its own doses, on flat faces, and is fitted to no case, but wasn't built blind to any. Growth counted, self-limited or not, at any temperature that the paper tried, unless one foreign solid stayed favoured. The figures are rev-vdW-DF2's. Its new cases are too few for a pass. Of 6 processes that grew the metal, it grew it in 3, but all of those are just old cases with one more dose. In 6 that grew an oxide or a nitride, it grew no metal, but nothing else either. For 7 precursors, its temperatures of decomposition were a mean 219 K from the published ones (42% of the absolute temperature; +162 K with its sign), or 120 K (23%; +40 K) if their carbon can become graphite, against 85 K for guessing their median. Many of the published ones are only upper bounds, and one is disputed. On the old cases, which are no test of the changes, it grew the metal in 19 of the 24 that did (RPBE in 4, and rev-vdW-DF2 in 2 if every adsorbate crowds every other), and wrongly in 3 of the 11 that didn't. It was off by 78 K (16%; +58 K) in 18 lowest reported temperatures of growth, against 47 K for guessing, and by 267 K (50%; +255 K) in 8 of decomposition, or 126 K (24%; +37 K) with graphite, against 86 K. Temperatures outside 50 to 650 °C count as those ends, and without graphite 9 of the 15 precursors didn't decompose below 650 °C. Most of the processes that grew the metal burn the ligands of Ru, Rh or Ir, and none confirms the model's growth from a chloride, or of a silicide or an aluminide. The model also missed our pass mark on published processes for Co, Cu, Ni, Pt, W and four nitrides, with no silicide or aluminide among them. They were listed beforehand, but the model was then changed after runs on closely related cycles, and a few weren't calculated. In rev-vdW-DF2 it grew the metal in 13 of 15 that did (7 if every adsorbate crowds every other, and 4 in RPBE), though two of those were only a Cu precursor's own decomposition. The count stayed at 13 until more of nitrogen's steps were added, which made it 14, but that came after these results had been seen, so the gain is no test. It grew the metal in just 2 of 12 more that had been set aside as poorer tests. It grew a conducting nitride in 2 of 10 that did, and only from 450 °C. Of 28 that gave an oxide, another nitride or nothing, it wrongly grew the conductor in 11 (4 with that crowding), and nothing in 14. With O₂ or O₃ as the only co-reactant, all 12 processes of Co, Cu, Ni and W really gave oxides, but it gave the metal in 7. It was off by a mean 122 K (23% of the absolute temperature; +89 K with its sign) in 11 lowest reported temperatures of growth, most of all on the nitrides, against 79 K for guessing their median. In 11 temperatures of decomposition, many only bounds and none on Cu or Ni, it was off by 264 K (51%; +264 K), or 135 K (26%; +84 K) with graphite, against 66 K. Those figures count as 650 °C the 2 that didn't grow below that, and the 7 that didn't decompose (1 with graphite)."], "members": [{"member": "Ir(100)", "note": "None up to 923 K in RPBE. With shared crowding, 698 K. At 375 °C rev-vdW-DF2 favours solid C after Ir(CH2CHCHCH2)Cp, by 1.10 eV an atom. The model keeps such atoms on top, for another dose to remove, so a real film may be less pure, or that solid. The precursor's carbon has no sink in the model's main runs, so any that stays shuts the face, and limits the growth by assumption. A lack of deposition by the precursor alone, or a window's upper end, is therefore no sign that it's stable. In the other limit, if its carbon can also become graphite with no barrier, which may be too easy, the precursor alone first goes on depositing at 225 °C in rev-vdW-DF2. Only bare C atoms and chains become graphite, so any other fragments can jam the face, and delay that by over 100 K. At 300 to 325 °C in optB88-vdW the cycles don't settle, but swing, and their mean is given. Such swings need the model's uniform layer, and may not be real.", "r²SCAN+rVV10": 623.0}, {"member": "Ir(111)", "note": "None up to 923 K in RPBE. With shared crowding, 748 K. How much of it would form wasn't calculated. The precursor's carbon has no sink in the model's main runs, so any that stays shuts the face, and limits the growth by assumption. A lack of deposition by the precursor alone, or a window's upper end, is therefore no sign that it's stable. In the other limit, if its carbon can also become graphite with no barrier, which may be too easy, the precursor alone first goes on depositing at 475 °C in rev-vdW-DF2. Only bare C atoms and chains become graphite, so any other fragments can jam the face, and delay that by over 100 K. Near or below the simulated amounts of NH*, DFT's layers rebuild the face or react, so their saturation is unsure, and a real face may go on reacting.", "rev-vdW-DF2": 698.0, "r²SCAN+rVV10": 673.0, "optB88-vdW": 673.0}, {"member": "Ir(211)", "note": "With shared crowding, 773 K. The cycles already deposit from 398 K in rev-vdW-DF2 (solid C), 423 K in r²SCAN+rVV10 (solid C) and 373 K in optB88-vdW (solid C), and only the favouring of that solid keeps this from counting. How much of it would form wasn't calculated. At 375 °C rev-vdW-DF2 favours solid C after Ir(CH2CHCHCH2)Cp, by 1.25 eV an atom. The model keeps such atoms on top, for another dose to remove, so a real film may be less pure, or that solid. In the model all sites are alike, and each fragment and top has the best place that was found, so on this face every site can act as the step's edge, and the terraces have no paths of their own. As the precursor lands, a ligand already lets go of much of its hold on the metal, so its binding includes that, and its first barriers aren't those of the whole molecule. Whether a search finds such a form is partly chance, and can make similar precursors' binding differ by over 2 eV. The precursor's carbon has no sink in the model's main runs, so any that stays shuts the face, and limits the growth by assumption. A lack of deposition by the precursor alone, or a window's upper end, is therefore no sign that it's stable. In the other limit, if its carbon can also become graphite with no barrier, which may be too easy, the precursor alone first goes on depositing at 375 °C in rev-vdW-DF2. Only bare C atoms and chains become graphite, so any other fragments can jam the face, and delay that by over 100 K. ", "rev-vdW-DF2": 623.0, "r²SCAN+rVV10": 648.0, "RPBE": 523.0}]}, {"quantity": "the lowest temperature at which the precursor by itself goes on depositing its metal, or a carbide, nitride, oxide or phosphide of it, in K", "methods_and_checks": ["Our own mean-field simulations of thermal ALD on one face of the film, every 25 °C from 50 to 650 °C, with rate constants from plane-wave DFT: rev-vdW-DF2's structures and vibrations, and each functional's single points. Doses are 10 Pa of the precursor for 2 s and 100 Pa of each co-reactant for 10 s. optB88-vdW is close kin to rev-vdW-DF2, and RPBE has no dispersion, which can give a molecule a false barrier to landing. The model has only the film's own surface and buries free carbon only where a quantity says so, so it can miss the decomposition that ends a real window. It assumes that by-products never return, so that an uphill cycle can run, that a dose of Si or B limits itself, and that just one layer of a compound film can react in a cycle, and mixes freely. It also assumes that H and a co-reactant's own species don't crowd the precursor's, though in DFT's layers they do. Many windows rest on that, so a note gives rev-vdW-DF2's value with shared crowding where it differs. Each cycle has its own list of steps, whose choice can change a carbon-bearing precursor's growth hundreds of times, and decide whether there is any. A full layer can jam, since a step's products need their whole size in it, which can give a false lack of growth. Growth can be very sensitive to those sizes: making one residue 7% smaller cut one cycle's a hundredfold, and giving fragments that differ only in H their own sizes, in place of one, moved some onsets by over 200 K, in several functionals alike. Growth counts as the film's where it's near its composition, the precursor doesn't go on depositing with its residues, and no one foreign solid stays favoured, with over one atom a nm² of its foreign elements on the face, through all the doses (in unlimited growth, the precursor's) of the last cycle, or of most of the last ones where they swing. One usually is after some dose, so a real film may be impure. Growth doesn't count as self-limited where a longer dose of the precursor, or of a co-reactant with Al or Zn, was found to raise the deposit steeply, to several layers. All four functionals put every checked deposition from a halide, a carbonyl or RuO4 too far uphill, by about half of its enthalpy's mean size, so a lack of growth, or etching, may be false even where they agree. This model missed our pass mark against published processes (70% of each outcome right, and temperatures within 50 K, better than guessing their median and 75% in order). So did an earlier version, whose cases guided its changes. It ran at its own doses, on flat faces, and is fitted to no case, but wasn't built blind to any. Growth counted, self-limited or not, at any temperature that the paper tried, unless one foreign solid stayed favoured. The figures are rev-vdW-DF2's. Its new cases are too few for a pass. Of 6 processes that grew the metal, it grew it in 3, but all of those are just old cases with one more dose. In 6 that grew an oxide or a nitride, it grew no metal, but nothing else either. For 7 precursors, its temperatures of decomposition were a mean 219 K from the published ones (42% of the absolute temperature; +162 K with its sign), or 120 K (23%; +40 K) if their carbon can become graphite, against 85 K for guessing their median. Many of the published ones are only upper bounds, and one is disputed. On the old cases, which are no test of the changes, it grew the metal in 19 of the 24 that did (RPBE in 4, and rev-vdW-DF2 in 2 if every adsorbate crowds every other), and wrongly in 3 of the 11 that didn't. It was off by 78 K (16%; +58 K) in 18 lowest reported temperatures of growth, against 47 K for guessing, and by 267 K (50%; +255 K) in 8 of decomposition, or 126 K (24%; +37 K) with graphite, against 86 K. Temperatures outside 50 to 650 °C count as those ends, and without graphite 9 of the 15 precursors didn't decompose below 650 °C. Most of the processes that grew the metal burn the ligands of Ru, Rh or Ir, and none confirms the model's growth from a chloride, or of a silicide or an aluminide. The model also missed our pass mark on published processes for Co, Cu, Ni, Pt, W and four nitrides, with no silicide or aluminide among them. They were listed beforehand, but the model was then changed after runs on closely related cycles, and a few weren't calculated. In rev-vdW-DF2 it grew the metal in 13 of 15 that did (7 if every adsorbate crowds every other, and 4 in RPBE), though two of those were only a Cu precursor's own decomposition. The count stayed at 13 until more of nitrogen's steps were added, which made it 14, but that came after these results had been seen, so the gain is no test. It grew the metal in just 2 of 12 more that had been set aside as poorer tests. It grew a conducting nitride in 2 of 10 that did, and only from 450 °C. Of 28 that gave an oxide, another nitride or nothing, it wrongly grew the conductor in 11 (4 with that crowding), and nothing in 14. With O₂ or O₃ as the only co-reactant, all 12 processes of Co, Cu, Ni and W really gave oxides, but it gave the metal in 7. It was off by a mean 122 K (23% of the absolute temperature; +89 K with its sign) in 11 lowest reported temperatures of growth, most of all on the nitrides, against 79 K for guessing their median. In 11 temperatures of decomposition, many only bounds and none on Cu or Ni, it was off by 264 K (51%; +264 K), or 135 K (26%; +84 K) with graphite, against 66 K. Those figures count as 650 °C the 2 that didn't grow below that, and the 7 that didn't decompose (1 with graphite)."], "members": [{"member": "Ir(100)", "note": "No temperature can be given in rev-vdW-DF2, r²SCAN+rVV10 and RPBE. With shared crowding, 798 K. The precursor's carbon has no sink in the model's main runs, so any that stays shuts the face, and limits the growth by assumption. A lack of deposition by the precursor alone, or a window's upper end, is therefore no sign that it's stable. In the other limit, if its carbon can also become graphite with no barrier, which may be too easy, the precursor alone first goes on depositing at 225 °C in rev-vdW-DF2. Only bare C atoms and chains become graphite, so any other fragments can jam the face, and delay that by over 100 K.", "optB88-vdW": 698.0}, {"member": "Ir(111)", "note": "No temperature can be given in RPBE. With shared crowding, 773 K. The precursor's carbon has no sink in the model's main runs, so any that stays shuts the face, and limits the growth by assumption. A lack of deposition by the precursor alone, or a window's upper end, is therefore no sign that it's stable. In the other limit, if its carbon can also become graphite with no barrier, which may be too easy, the precursor alone first goes on depositing at 475 °C in rev-vdW-DF2. Only bare C atoms and chains become graphite, so any other fragments can jam the face, and delay that by over 100 K.", "rev-vdW-DF2": 848.0, "r²SCAN+rVV10": 873.0, "optB88-vdW": 848.0}, {"member": "Ir(211)", "note": "No temperature can be given in r²SCAN+rVV10 and RPBE. With shared crowding, none. In the model all sites are alike, and each fragment and top has the best place that was found, so on this face every site can act as the step's edge, and the terraces have no paths of their own. As the precursor lands, a ligand already lets go of much of its hold on the metal, so its binding includes that, and its first barriers aren't those of the whole molecule. Whether a search finds such a form is partly chance, and can make similar precursors' binding differ by over 2 eV. The precursor's carbon has no sink in the model's main runs, so any that stays shuts the face, and limits the growth by assumption. A lack of deposition by the precursor alone, or a window's upper end, is therefore no sign that it's stable. In the other limit, if its carbon can also become graphite with no barrier, which may be too easy, the precursor alone first goes on depositing at 375 °C in rev-vdW-DF2. Only bare C atoms and chains become graphite, so any other fragments can jam the face, and delay that by over 100 K.", "rev-vdW-DF2": 898.0, "optB88-vdW": 848.0}], "agreement": {"margin": 25.0, "all methods": {"on_each_member's_sign": {"agree": 2, "disagree": 0}, "on_each_pair's_order": {"agree": 0, "disagree": 0, "too_close_to_tell": 1}}, "rev-vdW-DF2 against optB88-vdW": {"on_each_member's_sign": {"agree": 2, "disagree": 0}, "on_each_pair's_order": {"agree": 0, "disagree": 0, "too_close_to_tell": 1}, "mean_difference": 25.0, "mean_absolute_difference_as_percent_of_the_mean_size": 2.9, "mean_absolute_difference_in_changes_between_members_as_percent_of_their_mean_size": null}}}, {"quantity": "the lowest temperature at which one dose of the precursor by itself leaves a C atom a nm² in broken ligands, in K", "methods_and_checks": ["Our own mean-field simulations of thermal ALD on one face of the film, every 25 °C from 50 to 650 °C, with rate constants from plane-wave DFT: rev-vdW-DF2's structures and vibrations, and each functional's single points. Doses are 10 Pa of the precursor for 2 s and 100 Pa of each co-reactant for 10 s. optB88-vdW is close kin to rev-vdW-DF2, and RPBE has no dispersion, which can give a molecule a false barrier to landing. The model has only the film's own surface and buries free carbon only where a quantity says so, so it can miss the decomposition that ends a real window. It assumes that by-products never return, so that an uphill cycle can run, that a dose of Si or B limits itself, and that just one layer of a compound film can react in a cycle, and mixes freely. It also assumes that H and a co-reactant's own species don't crowd the precursor's, though in DFT's layers they do. Many windows rest on that, so a note gives rev-vdW-DF2's value with shared crowding where it differs. Each cycle has its own list of steps, whose choice can change a carbon-bearing precursor's growth hundreds of times, and decide whether there is any. A full layer can jam, since a step's products need their whole size in it, which can give a false lack of growth. Growth can be very sensitive to those sizes: making one residue 7% smaller cut one cycle's a hundredfold, and giving fragments that differ only in H their own sizes, in place of one, moved some onsets by over 200 K, in several functionals alike. Growth counts as the film's where it's near its composition, the precursor doesn't go on depositing with its residues, and no one foreign solid stays favoured, with over one atom a nm² of its foreign elements on the face, through all the doses (in unlimited growth, the precursor's) of the last cycle, or of most of the last ones where they swing. One usually is after some dose, so a real film may be impure. Growth doesn't count as self-limited where a longer dose of the precursor, or of a co-reactant with Al or Zn, was found to raise the deposit steeply, to several layers. All four functionals put every checked deposition from a halide, a carbonyl or RuO4 too far uphill, by about half of its enthalpy's mean size, so a lack of growth, or etching, may be false even where they agree. This model missed our pass mark against published processes (70% of each outcome right, and temperatures within 50 K, better than guessing their median and 75% in order). So did an earlier version, whose cases guided its changes. It ran at its own doses, on flat faces, and is fitted to no case, but wasn't built blind to any. Growth counted, self-limited or not, at any temperature that the paper tried, unless one foreign solid stayed favoured. The figures are rev-vdW-DF2's. Its new cases are too few for a pass. Of 6 processes that grew the metal, it grew it in 3, but all of those are just old cases with one more dose. In 6 that grew an oxide or a nitride, it grew no metal, but nothing else either. For 7 precursors, its temperatures of decomposition were a mean 219 K from the published ones (42% of the absolute temperature; +162 K with its sign), or 120 K (23%; +40 K) if their carbon can become graphite, against 85 K for guessing their median. Many of the published ones are only upper bounds, and one is disputed. On the old cases, which are no test of the changes, it grew the metal in 19 of the 24 that did (RPBE in 4, and rev-vdW-DF2 in 2 if every adsorbate crowds every other), and wrongly in 3 of the 11 that didn't. It was off by 78 K (16%; +58 K) in 18 lowest reported temperatures of growth, against 47 K for guessing, and by 267 K (50%; +255 K) in 8 of decomposition, or 126 K (24%; +37 K) with graphite, against 86 K. Temperatures outside 50 to 650 °C count as those ends, and without graphite 9 of the 15 precursors didn't decompose below 650 °C. Most of the processes that grew the metal burn the ligands of Ru, Rh or Ir, and none confirms the model's growth from a chloride, or of a silicide or an aluminide. The model also missed our pass mark on published processes for Co, Cu, Ni, Pt, W and four nitrides, with no silicide or aluminide among them. They were listed beforehand, but the model was then changed after runs on closely related cycles, and a few weren't calculated. In rev-vdW-DF2 it grew the metal in 13 of 15 that did (7 if every adsorbate crowds every other, and 4 in RPBE), though two of those were only a Cu precursor's own decomposition. The count stayed at 13 until more of nitrogen's steps were added, which made it 14, but that came after these results had been seen, so the gain is no test. It grew the metal in just 2 of 12 more that had been set aside as poorer tests. It grew a conducting nitride in 2 of 10 that did, and only from 450 °C. Of 28 that gave an oxide, another nitride or nothing, it wrongly grew the conductor in 11 (4 with that crowding), and nothing in 14. With O₂ or O₃ as the only co-reactant, all 12 processes of Co, Cu, Ni and W really gave oxides, but it gave the metal in 7. It was off by a mean 122 K (23% of the absolute temperature; +89 K with its sign) in 11 lowest reported temperatures of growth, most of all on the nitrides, against 79 K for guessing their median. In 11 temperatures of decomposition, many only bounds and none on Cu or Ni, it was off by 264 K (51%; +264 K), or 135 K (26%; +84 K) with graphite, against 66 K. Those figures count as 650 °C the 2 that didn't grow below that, and the 7 that didn't decompose (1 with graphite)."], "members": [{"member": "Ir(100)", "note": "None up to 923 K in RPBE. Perhaps lower in rev-vdW-DF2, r²SCAN+rVV10 and optB88-vdW. The precursor's carbon has no sink in the model's main runs, so any that stays shuts the face, and limits the growth by assumption. A lack of deposition by the precursor alone, or a window's upper end, is therefore no sign that it's stable. In the other limit, if its carbon can also become graphite with no barrier, which may be too easy, the precursor alone first goes on depositing at 225 °C in rev-vdW-DF2. Only bare C atoms and chains become graphite, so any other fragments can jam the face, and delay that by over 100 K.", "rev-vdW-DF2": 323.0, "r²SCAN+rVV10": 323.0, "optB88-vdW": 323.0}, {"member": "Ir(111)", "note": "None up to 923 K in RPBE. Perhaps lower in rev-vdW-DF2, r²SCAN+rVV10 and optB88-vdW. The precursor's carbon has no sink in the model's main runs, so any that stays shuts the face, and limits the growth by assumption. A lack of deposition by the precursor alone, or a window's upper end, is therefore no sign that it's stable. In the other limit, if its carbon can also become graphite with no barrier, which may be too easy, the precursor alone first goes on depositing at 475 °C in rev-vdW-DF2. Only bare C atoms and chains become graphite, so any other fragments can jam the face, and delay that by over 100 K.", "rev-vdW-DF2": 323.0, "r²SCAN+rVV10": 323.0, "optB88-vdW": 323.0}, {"member": "Ir(211)", "note": "Perhaps lower in rev-vdW-DF2, r²SCAN+rVV10, optB88-vdW and RPBE. In the model all sites are alike, and each fragment and top has the best place that was found, so on this face every site can act as the step's edge, and the terraces have no paths of their own. As the precursor lands, a ligand already lets go of much of its hold on the metal, so its binding includes that, and its first barriers aren't those of the whole molecule. Whether a search finds such a form is partly chance, and can make similar precursors' binding differ by over 2 eV. The precursor's carbon has no sink in the model's main runs, so any that stays shuts the face, and limits the growth by assumption. A lack of deposition by the precursor alone, or a window's upper end, is therefore no sign that it's stable. In the other limit, if its carbon can also become graphite with no barrier, which may be too easy, the precursor alone first goes on depositing at 375 °C in rev-vdW-DF2. Only bare C atoms and chains become graphite, so any other fragments can jam the face, and delay that by over 100 K.", "rev-vdW-DF2": 323.0, "r²SCAN+rVV10": 323.0, "optB88-vdW": 323.0, "RPBE": 323.0}], "agreement": {"margin": 25.0, "all methods but RPBE": {"on_each_member's_sign": {"agree": 3, "disagree": 0}, "on_each_pair's_order": {"agree": 0, "disagree": 0, "too_close_to_tell": 3}}, "all methods": {"on_each_member's_sign": {"agree": 3, "disagree": 0}, "on_each_pair's_order": {"agree": 0, "disagree": 0, "too_close_to_tell": 3}}, "r²SCAN+rVV10 against rev-vdW-DF2": {"on_each_member's_sign": {"agree": 3, "disagree": 0}, "on_each_pair's_order": {"agree": 0, "disagree": 0, "too_close_to_tell": 3}, "mean_difference": 0.0, "mean_absolute_difference_as_percent_of_the_mean_size": 0.0, "mean_absolute_difference_in_changes_between_members_as_percent_of_their_mean_size": null}, "optB88-vdW against rev-vdW-DF2": {"on_each_member's_sign": {"agree": 3, "disagree": 0}, "on_each_pair's_order": {"agree": 0, "disagree": 0, "too_close_to_tell": 3}, "mean_difference": 0.0, "mean_absolute_difference_as_percent_of_the_mean_size": 0.0, "mean_absolute_difference_in_changes_between_members_as_percent_of_their_mean_size": null}}}, {"quantity": "the lowest temperature at which the precursor by itself goes on depositing if its carbon can also become graphite with no barrier, in K", "methods_and_checks": ["Our own mean-field simulations of thermal ALD on one face of the film, every 25 °C from 50 to 650 °C, with rate constants from plane-wave DFT: rev-vdW-DF2's structures and vibrations, and each functional's single points. Doses are 10 Pa of the precursor for 2 s and 100 Pa of each co-reactant for 10 s. optB88-vdW is close kin to rev-vdW-DF2, and RPBE has no dispersion, which can give a molecule a false barrier to landing. The model has only the film's own surface and buries free carbon only where a quantity says so, so it can miss the decomposition that ends a real window. It assumes that by-products never return, so that an uphill cycle can run, that a dose of Si or B limits itself, and that just one layer of a compound film can react in a cycle, and mixes freely. It also assumes that H and a co-reactant's own species don't crowd the precursor's, though in DFT's layers they do. Many windows rest on that, so a note gives rev-vdW-DF2's value with shared crowding where it differs. Each cycle has its own list of steps, whose choice can change a carbon-bearing precursor's growth hundreds of times, and decide whether there is any. A full layer can jam, since a step's products need their whole size in it, which can give a false lack of growth. Growth can be very sensitive to those sizes: making one residue 7% smaller cut one cycle's a hundredfold, and giving fragments that differ only in H their own sizes, in place of one, moved some onsets by over 200 K, in several functionals alike. Growth counts as the film's where it's near its composition, the precursor doesn't go on depositing with its residues, and no one foreign solid stays favoured, with over one atom a nm² of its foreign elements on the face, through all the doses (in unlimited growth, the precursor's) of the last cycle, or of most of the last ones where they swing. One usually is after some dose, so a real film may be impure. Growth doesn't count as self-limited where a longer dose of the precursor, or of a co-reactant with Al or Zn, was found to raise the deposit steeply, to several layers. All four functionals put every checked deposition from a halide, a carbonyl or RuO4 too far uphill, by about half of its enthalpy's mean size, so a lack of growth, or etching, may be false even where they agree. This model missed our pass mark against published processes (70% of each outcome right, and temperatures within 50 K, better than guessing their median and 75% in order). So did an earlier version, whose cases guided its changes. It ran at its own doses, on flat faces, and is fitted to no case, but wasn't built blind to any. Growth counted, self-limited or not, at any temperature that the paper tried, unless one foreign solid stayed favoured. The figures are rev-vdW-DF2's. Its new cases are too few for a pass. Of 6 processes that grew the metal, it grew it in 3, but all of those are just old cases with one more dose. In 6 that grew an oxide or a nitride, it grew no metal, but nothing else either. For 7 precursors, its temperatures of decomposition were a mean 219 K from the published ones (42% of the absolute temperature; +162 K with its sign), or 120 K (23%; +40 K) if their carbon can become graphite, against 85 K for guessing their median. Many of the published ones are only upper bounds, and one is disputed. On the old cases, which are no test of the changes, it grew the metal in 19 of the 24 that did (RPBE in 4, and rev-vdW-DF2 in 2 if every adsorbate crowds every other), and wrongly in 3 of the 11 that didn't. It was off by 78 K (16%; +58 K) in 18 lowest reported temperatures of growth, against 47 K for guessing, and by 267 K (50%; +255 K) in 8 of decomposition, or 126 K (24%; +37 K) with graphite, against 86 K. Temperatures outside 50 to 650 °C count as those ends, and without graphite 9 of the 15 precursors didn't decompose below 650 °C. Most of the processes that grew the metal burn the ligands of Ru, Rh or Ir, and none confirms the model's growth from a chloride, or of a silicide or an aluminide. The model also missed our pass mark on published processes for Co, Cu, Ni, Pt, W and four nitrides, with no silicide or aluminide among them. They were listed beforehand, but the model was then changed after runs on closely related cycles, and a few weren't calculated. In rev-vdW-DF2 it grew the metal in 13 of 15 that did (7 if every adsorbate crowds every other, and 4 in RPBE), though two of those were only a Cu precursor's own decomposition. The count stayed at 13 until more of nitrogen's steps were added, which made it 14, but that came after these results had been seen, so the gain is no test. It grew the metal in just 2 of 12 more that had been set aside as poorer tests. It grew a conducting nitride in 2 of 10 that did, and only from 450 °C. Of 28 that gave an oxide, another nitride or nothing, it wrongly grew the conductor in 11 (4 with that crowding), and nothing in 14. With O₂ or O₃ as the only co-reactant, all 12 processes of Co, Cu, Ni and W really gave oxides, but it gave the metal in 7. It was off by a mean 122 K (23% of the absolute temperature; +89 K with its sign) in 11 lowest reported temperatures of growth, most of all on the nitrides, against 79 K for guessing their median. In 11 temperatures of decomposition, many only bounds and none on Cu or Ni, it was off by 264 K (51%; +264 K), or 135 K (26%; +84 K) with graphite, against 66 K. Those figures count as 650 °C the 2 that didn't grow below that, and the 7 that didn't decompose (1 with graphite)."], "members": [{"member": "Ir(100)", "note": "No temperature can be given in RPBE. With shared crowding, 523 K. The precursor's carbon has no sink in the model's main runs, so any that stays shuts the face, and limits the growth by assumption. A lack of deposition by the precursor alone, or a window's upper end, is therefore no sign that it's stable. In the other limit, if its carbon can also become graphite with no barrier, which may be too easy, the precursor alone first goes on depositing at 225 °C in rev-vdW-DF2. Only bare C atoms and chains become graphite, so any other fragments can jam the face, and delay that by over 100 K.", "rev-vdW-DF2": 498.0, "optB88-vdW": 523.0}, {"member": "Ir(111)", "note": "No temperature can be given in RPBE. With shared crowding, 723 K. The precursor's carbon has no sink in the model's main runs, so any that stays shuts the face, and limits the growth by assumption. A lack of deposition by the precursor alone, or a window's upper end, is therefore no sign that it's stable. In the other limit, if its carbon can also become graphite with no barrier, which may be too easy, the precursor alone first goes on depositing at 475 °C in rev-vdW-DF2. Only bare C atoms and chains become graphite, so any other fragments can jam the face, and delay that by over 100 K.", "rev-vdW-DF2": 748.0, "r²SCAN+rVV10": 773.0, "optB88-vdW": 748.0}, {"member": "Ir(211)", "note": "In the model all sites are alike, and each fragment and top has the best place that was found, so on this face every site can act as the step's edge, and the terraces have no paths of their own. As the precursor lands, a ligand already lets go of much of its hold on the metal, so its binding includes that, and its first barriers aren't those of the whole molecule. Whether a search finds such a form is partly chance, and can make similar precursors' binding differ by over 2 eV. The precursor's carbon has no sink in the model's main runs, so any that stays shuts the face, and limits the growth by assumption. A lack of deposition by the precursor alone, or a window's upper end, is therefore no sign that it's stable. In the other limit, if its carbon can also become graphite with no barrier, which may be too easy, the precursor alone first goes on depositing at 375 °C in rev-vdW-DF2. Only bare C atoms and chains become graphite, so any other fragments can jam the face, and delay that by over 100 K.", "rev-vdW-DF2": 648.0, "r²SCAN+rVV10": 673.0, "optB88-vdW": 623.0, "RPBE": 548.0}]}, {"quantity": "the width of the film's window of self-limited growth up to 400 °C, in K (25 for each temperature in it)", "methods_and_checks": ["Our own mean-field simulations of thermal ALD on one face of the film, every 25 °C from 50 to 650 °C, with rate constants from plane-wave DFT: rev-vdW-DF2's structures and vibrations, and each functional's single points. Doses are 10 Pa of the precursor for 2 s and 100 Pa of each co-reactant for 10 s. optB88-vdW is close kin to rev-vdW-DF2, and RPBE has no dispersion, which can give a molecule a false barrier to landing. The model has only the film's own surface and buries free carbon only where a quantity says so, so it can miss the decomposition that ends a real window. It assumes that by-products never return, so that an uphill cycle can run, that a dose of Si or B limits itself, and that just one layer of a compound film can react in a cycle, and mixes freely. It also assumes that H and a co-reactant's own species don't crowd the precursor's, though in DFT's layers they do. Many windows rest on that, so a note gives rev-vdW-DF2's value with shared crowding where it differs. Each cycle has its own list of steps, whose choice can change a carbon-bearing precursor's growth hundreds of times, and decide whether there is any. A full layer can jam, since a step's products need their whole size in it, which can give a false lack of growth. Growth can be very sensitive to those sizes: making one residue 7% smaller cut one cycle's a hundredfold, and giving fragments that differ only in H their own sizes, in place of one, moved some onsets by over 200 K, in several functionals alike. Growth counts as the film's where it's near its composition, the precursor doesn't go on depositing with its residues, and no one foreign solid stays favoured, with over one atom a nm² of its foreign elements on the face, through all the doses (in unlimited growth, the precursor's) of the last cycle, or of most of the last ones where they swing. One usually is after some dose, so a real film may be impure. Growth doesn't count as self-limited where a longer dose of the precursor, or of a co-reactant with Al or Zn, was found to raise the deposit steeply, to several layers. All four functionals put every checked deposition from a halide, a carbonyl or RuO4 too far uphill, by about half of its enthalpy's mean size, so a lack of growth, or etching, may be false even where they agree. This model missed our pass mark against published processes (70% of each outcome right, and temperatures within 50 K, better than guessing their median and 75% in order). So did an earlier version, whose cases guided its changes. It ran at its own doses, on flat faces, and is fitted to no case, but wasn't built blind to any. Growth counted, self-limited or not, at any temperature that the paper tried, unless one foreign solid stayed favoured. The figures are rev-vdW-DF2's. Its new cases are too few for a pass. Of 6 processes that grew the metal, it grew it in 3, but all of those are just old cases with one more dose. In 6 that grew an oxide or a nitride, it grew no metal, but nothing else either. For 7 precursors, its temperatures of decomposition were a mean 219 K from the published ones (42% of the absolute temperature; +162 K with its sign), or 120 K (23%; +40 K) if their carbon can become graphite, against 85 K for guessing their median. Many of the published ones are only upper bounds, and one is disputed. On the old cases, which are no test of the changes, it grew the metal in 19 of the 24 that did (RPBE in 4, and rev-vdW-DF2 in 2 if every adsorbate crowds every other), and wrongly in 3 of the 11 that didn't. It was off by 78 K (16%; +58 K) in 18 lowest reported temperatures of growth, against 47 K for guessing, and by 267 K (50%; +255 K) in 8 of decomposition, or 126 K (24%; +37 K) with graphite, against 86 K. Temperatures outside 50 to 650 °C count as those ends, and without graphite 9 of the 15 precursors didn't decompose below 650 °C. Most of the processes that grew the metal burn the ligands of Ru, Rh or Ir, and none confirms the model's growth from a chloride, or of a silicide or an aluminide. The model also missed our pass mark on published processes for Co, Cu, Ni, Pt, W and four nitrides, with no silicide or aluminide among them. They were listed beforehand, but the model was then changed after runs on closely related cycles, and a few weren't calculated. In rev-vdW-DF2 it grew the metal in 13 of 15 that did (7 if every adsorbate crowds every other, and 4 in RPBE), though two of those were only a Cu precursor's own decomposition. The count stayed at 13 until more of nitrogen's steps were added, which made it 14, but that came after these results had been seen, so the gain is no test. It grew the metal in just 2 of 12 more that had been set aside as poorer tests. It grew a conducting nitride in 2 of 10 that did, and only from 450 °C. Of 28 that gave an oxide, another nitride or nothing, it wrongly grew the conductor in 11 (4 with that crowding), and nothing in 14. With O₂ or O₃ as the only co-reactant, all 12 processes of Co, Cu, Ni and W really gave oxides, but it gave the metal in 7. It was off by a mean 122 K (23% of the absolute temperature; +89 K with its sign) in 11 lowest reported temperatures of growth, most of all on the nitrides, against 79 K for guessing their median. In 11 temperatures of decomposition, many only bounds and none on Cu or Ni, it was off by 264 K (51%; +264 K), or 135 K (26%; +84 K) with graphite, against 66 K. Those figures count as 650 °C the 2 that didn't grow below that, and the 7 that didn't decompose (1 with graphite)."], "members": [{"member": "Ir(100)", "note": "With shared crowding, 0 K. The precursor's own deposition leaves 0 K of rev-vdW-DF2's window if its carbon can also become graphite with no barrier. At 375 °C rev-vdW-DF2 favours solid C after Ir(CH2CHCHCH2)Cp, by 1.10 eV an atom. The model keeps such atoms on top, for another dose to remove, so a real film may be less pure, or that solid. The precursor's carbon has no sink in the model's main runs, so any that stays shuts the face, and limits the growth by assumption. A lack of deposition by the precursor alone, or a window's upper end, is therefore no sign that it's stable. In the other limit, if its carbon can also become graphite with no barrier, which may be too easy, the precursor alone first goes on depositing at 225 °C in rev-vdW-DF2. Only bare C atoms and chains become graphite, so any other fragments can jam the face, and delay that by over 100 K. At 300 to 325 °C in optB88-vdW the cycles don't settle, but swing, and their mean is given. Such swings need the model's uniform layer, and may not be real.", "rev-vdW-DF2": 100.0, "r²SCAN+rVV10": 75.0, "optB88-vdW": 100.0, "RPBE": 0.0}, {"member": "Ir(111)", "note": "The precursor's carbon has no sink in the model's main runs, so any that stays shuts the face, and limits the growth by assumption. A lack of deposition by the precursor alone, or a window's upper end, is therefore no sign that it's stable. In the other limit, if its carbon can also become graphite with no barrier, which may be too easy, the precursor alone first goes on depositing at 475 °C in rev-vdW-DF2. Only bare C atoms and chains become graphite, so any other fragments can jam the face, and delay that by over 100 K. Near or below the simulated amounts of NH*, DFT's layers rebuild the face or react, so their saturation is unsure, and a real face may go on reacting.", "rev-vdW-DF2": 0.0, "r²SCAN+rVV10": 25.0, "optB88-vdW": 25.0, "RPBE": 0.0}, {"member": "Ir(211)", "note": "With shared crowding, 0 K. The precursor's own deposition leaves 25 K of rev-vdW-DF2's window if its carbon can also become graphite with no barrier. At 375 °C rev-vdW-DF2 favours solid C after Ir(CH2CHCHCH2)Cp, by 1.25 eV an atom. The model keeps such atoms on top, for another dose to remove, so a real film may be less pure, or that solid. In the model all sites are alike, and each fragment and top has the best place that was found, so on this face every site can act as the step's edge, and the terraces have no paths of their own. As the precursor lands, a ligand already lets go of much of its hold on the metal, so its binding includes that, and its first barriers aren't those of the whole molecule. Whether a search finds such a form is partly chance, and can make similar precursors' binding differ by over 2 eV. The precursor's carbon has no sink in the model's main runs, so any that stays shuts the face, and limits the growth by assumption. A lack of deposition by the precursor alone, or a window's upper end, is therefore no sign that it's stable. In the other limit, if its carbon can also become graphite with no barrier, which may be too easy, the precursor alone first goes on depositing at 375 °C in rev-vdW-DF2. Only bare C atoms and chains become graphite, so any other fragments can jam the face, and delay that by over 100 K. ", "rev-vdW-DF2": 75.0, "r²SCAN+rVV10": 50.0, "optB88-vdW": 100.0, "RPBE": 175.0}], "agreement": {"margin": 25.0, "all methods but RPBE": {"on_each_member's_sign": {"agree": 2, "disagree": 0, "too_close_to_tell": 1}, "on_each_pair's_order": {"agree": 1, "disagree": 0, "too_close_to_tell": 2}}, "all methods": {"on_each_member's_sign": {"agree": 1, "disagree": 0, "too_close_to_tell": 2}, "on_each_pair's_order": {"agree": 0, "disagree": 0, "too_close_to_tell": 3}}, "r²SCAN+rVV10 against rev-vdW-DF2": {"on_each_member's_sign": {"agree": 2, "disagree": 0, "too_close_to_tell": 1}, "on_each_pair's_order": {"agree": 1, "disagree": 0, "too_close_to_tell": 2}, "mean_difference": -8.33, "mean_absolute_difference_as_percent_of_the_mean_size": 42.9, "mean_absolute_difference_in_changes_between_members_as_percent_of_their_mean_size": 50.0}, "optB88-vdW against rev-vdW-DF2": {"on_each_member's_sign": {"agree": 2, "disagree": 0, "too_close_to_tell": 1}, "on_each_pair's_order": {"agree": 2, "disagree": 0, "too_close_to_tell": 1}, "mean_difference": 16.7, "mean_absolute_difference_as_percent_of_the_mean_size": 28.6, "mean_absolute_difference_in_changes_between_members_as_percent_of_their_mean_size": 25.0}, "RPBE against rev-vdW-DF2": {"on_each_member's_sign": {"agree": 1, "disagree": 0, "too_close_to_tell": 2}, "on_each_pair's_order": {"agree": 1, "disagree": 0, "too_close_to_tell": 2}, "mean_difference": 0.0, "mean_absolute_difference_as_percent_of_the_mean_size": 114.3, "mean_absolute_difference_in_changes_between_members_as_percent_of_their_mean_size": 200.0}}}]}